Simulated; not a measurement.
{"material": "amorphous Si₅₄Al₄₆ oxide", "family": "silicate, aluminate and oxynitride glasses", "design": {"Al": 46, "Mg": 0, "Sr": 0, "La": 0, "Y": 0, "Sc": 0, "Ta": 0, "Ti": 0, "nitrogen": 0}, "nominal_atomic_percent": {"Si": 19.5, "Al": 16.61, "O": 63.9}, "method": "One small cell of this glass, which a learned potential quenched from the melt. r²SCAN in the DFT code relaxed the atoms without spin, in a cell whose volume the potential had set, and HSE06 was run on the result. A gap lies between a cell's highest filled and lowest empty levels at Γ, so tail and defect states count. The formation energy is from the elements' crystals and O₂ and N₂ molecules, with no correction. The quench is many orders of magnitude faster than any real melt's, and the glass has no hydrogen or pores, so a deposited film may be denser or lighter. This composition may crystallise or unmix when it is really melted.", "check_against_measurements": "None of these values has been checked against measurements.", "atoms_in_the_cell": {"Al": 14, "O": 53, "Si": 16}, "shows_crystalline_order": false, "formation_energy_ev_per_atom": -2.983, "r2scan_gap_ev": 4.631, "hse06_gap_ev": 5.739, "relaxation": {"converged": true, "steps": 6, "energy_change_ev": -0.086, "largest_force_left_ev_per_angstrom": 0.042}, "structure_from_the_learned_potential": {"cubic_cell_side_angstrom": 10.438, "positions_angstrom": {"Al": [[2.194, 6.365, 1.138], [6.205, 1.197, 1.165], [5.283, 9.395, 6.691], [3.495, 2.693, 10.294], [2.399, 10.059, 5.182], [3.401, 10.351, 8.359], [6.37, 2.775, 4.649], [3.906, 6.627, 6.944], [9.658, 9.013, 3.278], [8.263, 10.356, 7.714], [6.374, 9.088, 9.704], [1.32, 0.453, 10.128], [8.631, 3.297, 2.075], [6.513, 6.335, 6.324]], "O": [[5.284, 7.658, 6.516], [8.627, 6.376, 9.596], [1.963, 7.894, 1.889], [5.841, 7.788, 0.21], [2.306, 3.661, 5.865], [0.024, 7.669, 8.169], [5.004, 2.214, 0.565], [7.098, 1.236, 4.345], [6.775, 5.876, 4.687], [2.038, 3.115, 0.761], [1.056, 5.375, 7.402], [10.026, 7.336, 3.261], [0.478, 5.32, 4.803], [7.052, 3.63, 3.194], [5.03, 7.88, 2.703], [4.627, 2.791, 4.721], [2.002, 10.407, 1.207], [10.321, 2.924, 2.391], [6.971, 10.031, 6.529], [1.314, 6.172, 10.077], [3.263, 9.56, 3.555], [6.534, 5.958, 2.016], [5.626, 9.533, 4.651], [7.954, 8.812, 8.737], [8.091, 1.568, 7.991], [9.071, 9.595, 1.745], [7.275, 3.35, 6.029], [8.391, 9.32, 4.419], [2.356, 1.294, 4.955], [8.281, 4.127, 8.347], [6.282, 5.085, 9.691], [1.664, 9.708, 8.689], [3.679, 10.132, 6.594], [5.095, 9.665, 8.577], [2.899, 6.168, 5.633], [8.898, 5.09, 3.062], [3.791, 4.056, 9.209], [0.831, 9.724, 3.558], [9.99, 0.661, 10.248], [8.013, 6.83, 7.043], [9.854, 10.037, 7.26], [7.186, 0.044, 0.05], [2.443, 3.307, 3.301], [2.828, 1.252, 9.388], [7.984, 1.659, 1.56], [5.461, 0.03, 2.205], [5.907, 2.961, 8.162], [8.419, 4.153, 0.592], [3.918, 6.088, 1.154], [1.467, 8.909, 6.12], [1.07, 5.254, 2.228], [5.213, 5.397, 7.329], [2.802, 7.209, 8.161]], "Si": [[1.688, 5.14, 5.888], [1.947, 9.381, 2.424], [5.246, 4.356, 8.656], [7.444, 2.955, 7.57], [8.721, 0.362, 0.779], [0.68, 9.134, 7.47], [8.723, 7.37, 8.355], [7.164, 10.195, 4.863], [1.41, 6.478, 8.533], [4.886, 9.377, 3.183], [7.913, 4.89, 9.737], [5.296, 6.878, 1.43], [1.352, 3.505, 2.147], [10.358, 5.819, 3.377], [3.007, 2.722, 4.717], [7.234, 5.285, 3.285]]}}, "structure_relaxed_by_dft": {"cubic_cell_side_angstrom": 10.438, "positions_angstrom": {"Al": [[2.188, 6.365, 1.143], [6.211, 1.206, 1.148], [5.274, 9.399, 6.663], [3.51, 2.722, 10.295], [2.315, 10.056, 5.124], [3.398, 10.374, 8.327], [6.362, 2.76, 4.654], [3.896, 6.627, 6.934], [9.686, 9.02, 3.31], [8.252, 10.35, 7.732], [6.361, 9.08, 9.717], [1.322, 0.496, 10.128], [8.64, 3.295, 2.074], [6.52, 6.316, 6.328]], "O": [[5.285, 7.655, 6.514], [8.637, 6.374, 9.606], [1.991, 7.918, 1.859], [5.805, 7.788, 0.216], [2.346, 3.666, 5.89], [0.029, 7.659, 8.173], [5.018, 2.224, 0.542], [7.126, 1.231, 4.356], [6.757, 5.879, 4.68], [2.041, 3.122, 0.762], [1.054, 5.365, 7.405], [10.069, 7.343, 3.28], [0.482, 5.287, 4.8], [7.045, 3.632, 3.191], [5.001, 7.881, 2.698], [4.622, 2.732, 4.738], [1.977, 0.002, 1.212], [10.325, 2.911, 2.398], [6.965, 10.034, 6.523], [1.305, 6.164, 10.081], [3.282, 9.604, 3.529], [6.514, 5.96, 2.021], [5.64, 9.53, 4.641], [7.934, 8.795, 8.73], [8.077, 1.56, 7.983], [9.12, 9.636, 1.782], [7.263, 3.353, 6.027], [8.406, 9.309, 4.441], [2.303, 1.301, 4.977], [8.281, 4.125, 8.343], [6.29, 5.1, 9.676], [1.656, 9.734, 8.674], [3.664, 10.119, 6.569], [5.093, 9.677, 8.569], [2.874, 6.184, 5.631], [8.892, 5.105, 3.061], [3.79, 4.088, 9.212], [0.883, 9.716, 3.593], [9.991, 0.676, 10.238], [8.022, 6.815, 7.043], [9.832, 10.009, 7.253], [7.203, 0.027, 0.053], [2.449, 3.302, 3.315], [2.836, 1.271, 9.379], [7.982, 1.663, 1.549], [5.495, 0.019, 2.192], [5.915, 2.97, 8.179], [8.413, 4.151, 0.592], [3.909, 6.07, 1.147], [1.44, 8.9, 6.122], [1.072, 5.249, 2.229], [5.206, 5.39, 7.315], [2.806, 7.185, 8.179]], "Si": [[1.687, 5.129, 5.888], [1.968, 9.395, 2.413], [5.246, 4.362, 8.655], [7.439, 2.957, 7.571], [8.74, 0.369, 0.787], [0.671, 9.128, 7.479], [8.724, 7.359, 8.355], [7.177, 10.19, 4.865], [1.419, 6.447, 8.542], [4.898, 9.384, 3.175], [7.917, 4.888, 9.734], [5.274, 6.87, 1.439], [1.358, 3.499, 2.158], [10.361, 5.814, 3.382], [3.001, 2.71, 4.735], [7.227, 5.28, 3.288]]}}, "run_times": ["a learned potential's quench at 7 K/ps in LAMMPS, 4 melts to a run, 4 runs (399 atoms): 3,415 to 3,713 s each on 4 vCPUs (AMD EPYC).", "a learned potential's quench of 6 small cells in LAMMPS (83 atoms): 221 s on 4 vCPUs (AMD EPYC).", "r²SCAN relaxation, 6 runs (78 to 83 atoms): 29 to 49 s each on 16 vCPUs (Intel Xeon).", "r²SCAN single point, 6 runs (78 to 83 atoms): 7 to 13 s each on 16 vCPUs (Intel Xeon).", "HSE06 single point, 6 runs (78 to 83 atoms): 17 to 33 s each on 16 vCPUs (Intel Xeon)."]}